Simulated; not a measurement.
{"series": "Crystals of Br and Hf", "what_changes": "the composition, and with it the structure", "about": "These values are gathered from the members' own records, and the series may have further members that aren't given here. A pair of members is compared in the methods that have both. The methods disagree on it if two put it in opposite orders, each by more than any stated margin, and it's otherwise too close to tell if one is within that margin. Signs are counted likewise. A percentage is null where the mean size is within the margin. Agreement between methods doesn't show that they're right.", "quantities": [{"quantity": "the static energy of formation from the elements, in eV an atom", "methods_and_checks": ["Plane-wave PAW DFT, with no Hubbard U or spin–orbit coupling. rev-vdW-DF2 made the structures, and the other functionals are single points on those. Each energy had a search for lower electronic states, and is extrapolated to no smearing. optB88-vdW is close kin to rev-vdW-DF2, so their agreement shows little, and RPBE has no dispersion, which leaves layered and molecular crystals strained or unbound. Br is counted from the free molecule. This sort of solid hasn't been checked against measurements here."], "members": [{"member": "HfBr4 in C2/c (15)", "rev-vdW-DF2": -1.647, "r²SCAN+rVV10": -1.818, "optB88-vdW": -1.73, "RPBE": -1.393}, {"member": "HfBr3 in P6_3/mcm (193)", "rev-vdW-DF2": -1.548, "r²SCAN+rVV10": -1.715, "optB88-vdW": -1.624, "RPBE": -1.282}], "agreement": {"margin": 0.01, "all methods": {"on_each_member's_sign": {"agree": 2, "disagree": 0}, "on_each_pair's_order": {"agree": 1, "disagree": 0}}, "r²SCAN+rVV10 against rev-vdW-DF2": {"on_each_member's_sign": {"agree": 2, "disagree": 0}, "on_each_pair's_order": {"agree": 1, "disagree": 0}, "mean_difference": -0.169, "mean_absolute_difference_as_percent_of_the_mean_size": 10.6, "mean_absolute_difference_in_changes_between_members_as_percent_of_their_mean_size": 4.0}, "optB88-vdW against rev-vdW-DF2": {"on_each_member's_sign": {"agree": 2, "disagree": 0}, "on_each_pair's_order": {"agree": 1, "disagree": 0}, "mean_difference": -0.0795, "mean_absolute_difference_as_percent_of_the_mean_size": 5.0, "mean_absolute_difference_in_changes_between_members_as_percent_of_their_mean_size": 7.1}, "RPBE against rev-vdW-DF2": {"on_each_member's_sign": {"agree": 2, "disagree": 0}, "on_each_pair's_order": {"agree": 1, "disagree": 0}, "mean_difference": 0.26, "mean_absolute_difference_as_percent_of_the_mean_size": 16.3, "mean_absolute_difference_in_changes_between_members_as_percent_of_their_mean_size": 12.1}}}]}